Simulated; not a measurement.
{"material": "P2₁/m Bi₂In₄S₉(001) on Fm-3m HgF₂(110)", "family": "junctions of semiconductors and insulators", "design": {"substrate": "HgF2", "film": "Bi2In4S9", "fit": 1}, "method": "One abrupt interface between two stoichiometric slabs in vacuum, at 0 K, with the film strained to the substrate. Indices are on the axes of each space group's standard setting. Each crystal was relaxed beforehand in r²SCAN+rVV10 in VASP. The learned potential PET-MAD ranked its faces and endings, and with D3 chose the arrangement, and but for magnetic metals and some other magnets set the film's thinning and inner displacements and each slab's far face, which DFT holds as they are. r²SCAN+rVV10 in our DFT code (PAW, 480 eV, dipole correction) relaxed up to 6 Å on each side of the interface, and the same atoms of each slab alone, for up to three pairs of endings. The values are those of the pair with the highest work of separation less the cost of its two cuts, which is the potential's less what the bare slabs gain in DFT. Band edges are those of the unstrained bulk crystals in HSE06, plus any spin–orbit shift from r²SCAN in VASP, lined up by the atoms' potentials in each slab's middle, and followed to the interface along any field there.", "check_against_measurements": {"summary": "The valence offsets were compared with published measurements on 103 pairs, whatever face was measured, and the conduction offsets on 40, many of them derived from measured gaps. They were 0.91 and 0.93 eV off (root mean square). Half of the valence offsets were within 0.38 eV, but 19 missed by over 1 eV, and the worst by 3.9 eV. Sorted afterwards, those with a face that is said to be made neutral by a partly filled plane, or with a warning of a field, did no better than predicting no change, and those with a gap of over 6 eV were about 1.2 eV off. The work and the dipole are unchecked. About a fifth of the library was added after this comparison: most of its magnets, ordered alloys and semimetals, every crystal of over 24 atoms, and those with Pr, Nd or a noble gas.", "properties": {"valence offset": {"bar": "missed, with a mean error in a change of 0.92 eV, against a bar of 0.35 and 1.76 for predicting no change", "least_change_taken_as_resolved": "0.95 eV"}, "conduction offset": {"bar": "missed, with a mean error in a change of 0.70 eV, against a bar of 0.35 and 1.42 for predicting no change", "least_change_taken_as_resolved": "0.95 eV"}}}, "warnings": ["Only those faces of Bi₂In₄S₉ that have small cells were tried, so it may have one of lower energy.", "Nothing tests how far the two crystals would react in time, or whether this interface could be grown. Other faces, endings or oxygen contents can give very different values."], "caution": "Some of these results are doubtful; see the notes after them.", "substrate": {"formula": "HgF2", "space_group": "Fm-3m", "lattice_lengths_A": [5.54, 5.54, 5.54], "face": "(110)", "cells_in_the_ending": 1, "outer_planes_before_relaxing": "HgF₂, HgF₂ at 2.0 Å", "on_the_relaxed_bare_face": "each element's outermost atom lies at a depth of 0.0 Å for F and 0.1 Å for Hg", "hse06_gap_eV": 2.48, "r2scan_rvv10_gap_without_spin_orbit_coupling_eV": 1.44, "spin_orbit_coupling_included": true, "bare_ionisation_energy_eV": 8.32, "bare_electron_affinity_eV": 5.83}, "film": {"formula": "Bi2In4S9", "space_group": "P2_1/m", "lattice_lengths_A": [11.127, 3.925, 16.244], "face": "(001)", "cells_in_the_ending": 1, "outer_planes_before_relaxing": "S, BiS at 0.4 Å, In at 0.8 Å, S at 1.8 Å", "on_the_relaxed_bare_face": "each element's outermost atom lies at a depth of 0.0 Å for S, 0.9 Å for In and 1.4 Å for Bi", "note": "The lattice lengths are the unstrained crystal's, and the bare levels the strained film's.", "hse06_gap_eV": 2.3, "r2scan_rvv10_gap_without_spin_orbit_coupling_eV": 2.06, "spin_orbit_coupling_included": true, "bare_ionisation_energy_eV": 6.43, "bare_electron_affinity_eV": 4.13}, "fit": "1 cell of Bi₂In₄S₉(001) on 2 of HgF₂(110), with [010] along [1-10], in 43.4 Å² and 132 atoms; the film is strained by −0.2% and −0.4% in the plane and +0.4% along its normal", "values": {"valence_offset_eV": 2.01, "conduction_offset_eV": 1.83, "work_of_separation_J_per_m2": 1.27, "shortest_distance_across_A": 2.12, "interface_dipole_eV": 0.12, "alignment": "staggered (type II), with the lower conduction edge in HgF₂ and the higher valence edge in Bi₂In₄S₉"}, "standard_errors": {"valence_offset_eV": 0.2, "conduction_offset_eV": 0.2, "interface_dipole_eV": 0.2}, "definitions": {"valence_offset_eV": "The film's valence edge less the substrate's.", "conduction_offset_eV": "The film's conduction edge less the substrate's.", "work_of_separation_J_per_m2": "The energy to part the interface into two relaxed slabs, with the film still strained.", "shortest_distance_across_A": "The shortest distance between an atom of the substrate and one of the film.", "interface_dipole_eV": "How far joining raises the film's levels against the substrate's, from where a common vacuum level puts them.", "standard_errors": "Rough allowances for tied endings, a field in a slab, charge in r²SCAN's bands or a semimetal's gap on the k-mesh. They aren't statistical, and leave out the method's own error."}, "search": ["the learned potential PET-MAD, with D3's dispersion, relaxed 30 placings of 3 pairs of endings, and has a work of separation of 1.32 J/m² for this one", "HgF₂ ends, before relaxing and in one cell of its face, in HgF₂, HgF₂ at 2.0 Å", "Bi₂In₄S₉ ends, before relaxing and in one cell of its face, in S, BiS at 0.4 Å, In at 0.8 Å, S at 1.8 Å"], "other_endings": ["in the same DFT with Bi₂In₄S₉ ending in Bi, InS₂ at 0.3 Å, S at 0.7 Å, S at 2.6 Å, which ranks 0.26 J/m² behind: valence offset +1.84 eV, conduction offset +1.66 eV, dipole −0.24 eV and work of separation 1.04 J/m², with a bare ionisation energy of 6.24 eV for Bi₂In₄S₉ and In–F nearest across (its joined cell's furthest atom, of F, moved 0.54 Å; less sure, for charge in r²SCAN's own bands)", "in the same DFT with Bi₂In₄S₉ ending in Bi, S at 0.3 Å, S at 2.6 Å, InS at 3.0 Å (the cut goes through a plane of InS₂, and leaves it partly filled, with S), which ranks 0.59 J/m² behind: valence offset +2.05 eV, conduction offset +1.87 eV, dipole −1.54 eV and work of separation 0.77 J/m², with a bare ionisation energy of 4.73 eV for Bi₂In₄S₉ and S–Hg nearest across (its joined cell's furthest atom, of F, moved 2.76 Å; less sure, for a field in a slab, charge in r²SCAN's own bands, states deep in a bare slab's gap, a rearranged joined cell and a rearranged bare slab)"], "bonding": "shortest distance across 2.12 Å (In–F, the film's atom first); contacts within 1.17 times their covalent radii and 0.7 Å of both atoms' shortest: In–F 2.3 per nm² at 2.12 Å, S–Hg 4.6 per nm² at 2.32–2.40 Å, Bi–F 4.6 per nm² at 2.35–2.36 Å", "structure": {"cell_A": [[3.917, 0.0, 0.0], [0.0, 11.08, 0.0], [0.0, 0.0, 69.12]], "symbols": "Hg F F Hg F F Hg F F Hg F F Hg F F Hg F F Hg F F Hg F F Hg F F Hg F F Hg F F Hg F F Hg F F Hg F F Hg F F Hg F F Hg F F Hg F F Hg F F Hg F F Hg F F Hg F F Hg F F Hg F F S S Bi In S In S S S In Bi S S In S S In S S Bi In S S S In S In Bi S S S S Bi In S In S S S In Bi S S In S S In S S Bi In S S S In S In Bi S S", "substrate_atoms": 72, "positions_from_the_learned_potential_A": [[1.96, 2.77, 7.37], [3.52, 4.1, 7.26], [0.39, 1.44, 7.25], [3.91, 11.07, 9.31], [2.15, 1.33, 9.38], [1.77, 4.19, 9.39], [1.96, 2.77, 11.34], [3.85, 4.15, 11.34], [0.07, 1.4, 11.34], [0.0, 0.0, 13.29], [1.96, 1.38, 13.29], [1.96, 4.16, 13.29], [1.96, 2.77, 15.25], [0.0, 4.16, 15.25], [0.0, 1.38, 15.25], [0.0, 5.54, 17.21], [1.96, 1.38, 17.21], [1.96, 4.16, 17.21], [1.96, 2.77, 19.17], [0.0, 4.16, 19.17], [0.0, 1.38, 19.17], [0.0, 0.0, 21.13], [1.96, 1.38, 21.13], [1.96, 4.16, 21.13], [1.96, 2.77, 23.09], [0.0, 4.16, 23.09], [0.0, 1.38, 23.09], [3.87, 0.01, 24.97], [1.9, 1.4, 25.1], [2.02, 4.19, 25.04], [2.03, 2.84, 27.03], [0.15, 3.97, 27.01], [3.77, 1.33, 27.11], [3.7, 10.94, 28.78], [1.72, 2.15, 29.44], [2.16, 5.26, 28.12], [1.96, 8.31, 7.37], [3.52, 9.64, 7.26], [0.39, 6.98, 7.25], [3.91, 5.53, 9.31], [2.15, 6.87, 9.38], [1.77, 9.73, 9.39], [1.96, 8.31, 11.34], [3.85, 9.69, 11.34], [0.07, 6.94, 11.34], [0.0, 5.54, 13.29], [1.96, 6.92, 13.29], [1.96, 9.7, 13.29], [1.96, 8.31, 15.25], [0.0, 9.7, 15.25], [0.0, 6.92, 15.25], [0.0, 11.08, 17.21], [1.96, 6.92, 17.21], [1.96, 9.7, 17.21], [1.96, 8.31, 19.17], [0.0, 9.7, 19.17], [0.0, 6.92, 19.17], [0.0, 5.54, 21.13], [1.96, 6.92, 21.13], [1.96, 9.7, 21.13], [1.96, 8.31, 23.09], [0.0, 9.7, 23.09], [0.0, 6.92, 23.09], [0.05, 5.51, 25.06], [1.99, 6.88, 25.07], [1.91, 9.68, 25.05], [1.97, 8.22, 26.94], [3.81, 9.73, 26.94], [0.06, 6.98, 27.11], [0.04, 5.54, 29.18], [3.54, 7.99, 30.16], [1.69, 9.3, 28.96], [1.72, 5.26, 61.87], [3.67, 9.8, 61.36], [3.67, 7.37, 60.44], [3.67, 3.84, 60.98], [1.71, 2.05, 60.57], [1.71, 10.58, 59.75], [1.71, 8.07, 58.78], [3.67, 4.46, 58.5], [3.67, 0.29, 58.2], [1.71, 2.91, 58.11], [3.67, 7.61, 56.08], [1.71, 2.27, 55.73], [1.71, 5.78, 55.73], [3.67, 0.61, 55.69], [1.71, 9.7, 55.34], [3.68, 7.59, 53.49], [1.71, 5.59, 53.13], [3.67, 0.42, 53.09], [3.67, 3.94, 53.09], [1.71, 9.67, 52.75], [3.67, 2.68, 50.99], [1.72, 6.72, 50.88], [1.71, 1.4, 50.19], [3.67, 9.32, 49.34], [3.67, 6.69, 49.26], [3.67, 4.15, 48.87], [1.71, 2.7, 47.83], [1.72, 9.63, 47.53], [1.71, 7.0, 47.35], [3.67, 1.16, 47.01], [1.71, 3.84, 45.54], [3.67, 9.07, 45.2], [3.67, 6.45, 45.02], [3.67, 2.29, 44.72], [1.71, 0.84, 43.69], [1.72, 9.38, 43.29], [1.71, 6.75, 43.22], [3.67, 3.59, 42.36], [3.67, 9.36, 41.68], [1.71, 2.3, 41.56], [3.67, 6.4, 39.81], [1.71, 1.05, 39.46], [1.71, 4.57, 39.46], [3.67, 10.48, 39.42], [1.71, 8.49, 39.07], [3.68, 6.38, 37.22], [1.71, 4.38, 36.86], [3.67, 10.29, 36.82], [3.67, 2.73, 36.82], [1.71, 8.46, 36.48], [3.64, 1.86, 34.53], [1.74, 4.9, 34.46], [1.68, 0.48, 33.96], [3.51, 8.13, 33.38], [3.72, 5.7, 33.08], [3.62, 3.13, 32.29], [1.66, 1.66, 31.47], [1.58, 8.52, 31.3], [1.48, 5.85, 31.1], [3.62, 11.04, 31.1]], "relaxed_positions_A": [[1.96, 2.77, 7.37], [3.52, 4.1, 7.26], [0.39, 1.44, 7.25], [3.91, 11.07, 9.31], [2.15, 1.33, 9.38], [1.77, 4.19, 9.39], [1.96, 2.77, 11.34], [3.85, 4.15, 11.34], [0.07, 1.4, 11.34], [0.0, 0.0, 13.29], [1.96, 1.38, 13.29], [1.96, 4.16, 13.29], [1.96, 2.77, 15.25], [0.0, 4.16, 15.25], [0.0, 1.38, 15.25], [0.0, 5.54, 17.21], [1.96, 1.38, 17.21], [1.96, 4.16, 17.21], [1.96, 2.77, 19.17], [0.0, 4.16, 19.17], [0.0, 1.38, 19.17], [0.0, 0.0, 21.13], [1.96, 1.38, 21.13], [1.96, 4.16, 21.13], [1.96, 2.77, 23.09], [0.0, 4.16, 23.09], [0.0, 1.38, 23.09], [3.87, 0.03, 24.99], [1.9, 1.42, 25.08], [2.02, 4.19, 25.01], [2.03, 2.84, 27.07], [0.14, 3.95, 26.96], [3.79, 1.32, 27.07], [3.71, 10.9, 28.75], [1.73, 2.14, 29.39], [2.16, 5.23, 28.05], [1.96, 8.31, 7.37], [3.52, 9.64, 7.26], [0.39, 6.98, 7.25], [3.91, 5.53, 9.31], [2.15, 6.87, 9.38], [1.77, 9.73, 9.39], [1.96, 8.31, 11.34], [3.85, 9.69, 11.34], [0.07, 6.94, 11.34], [0.0, 5.54, 13.29], [1.96, 6.92, 13.29], [1.96, 9.7, 13.29], [1.96, 8.31, 15.25], [0.0, 9.7, 15.25], [0.0, 6.92, 15.25], [0.0, 11.08, 17.21], [1.96, 6.92, 17.21], [1.96, 9.7, 17.21], [1.96, 8.31, 19.17], [0.0, 9.7, 19.17], [0.0, 6.92, 19.17], [0.0, 5.54, 21.13], [1.96, 6.92, 21.13], [1.96, 9.7, 21.13], [1.96, 8.31, 23.09], [0.0, 9.7, 23.09], [0.0, 6.92, 23.09], [0.04, 5.5, 25.09], [1.98, 6.9, 25.04], [1.91, 9.7, 25.0], [1.97, 8.21, 26.91], [3.81, 9.74, 26.87], [0.05, 6.94, 27.06], [0.0, 5.55, 29.17], [3.55, 8.01, 30.06], [1.71, 9.32, 28.81], [1.7, 5.3, 61.87], [3.66, 9.84, 61.36], [3.66, 7.41, 60.45], [3.66, 3.88, 60.98], [1.7, 2.09, 60.57], [1.7, 10.62, 59.76], [1.7, 8.11, 58.78], [3.66, 4.5, 58.51], [3.66, 0.33, 58.2], [1.7, 2.95, 58.12], [3.66, 7.65, 56.08], [1.7, 2.31, 55.74], [1.7, 5.82, 55.73], [3.66, 0.65, 55.69], [1.7, 9.74, 55.35], [3.66, 7.63, 53.49], [1.7, 5.63, 53.13], [3.66, 0.46, 53.1], [3.66, 3.98, 53.09], [1.7, 9.71, 52.75], [3.66, 2.72, 51.0], [1.7, 6.76, 50.88], [1.7, 1.44, 50.19], [3.66, 9.36, 49.34], [3.66, 6.73, 49.26], [3.66, 4.19, 48.87], [1.7, 2.74, 47.83], [1.7, 9.67, 47.54], [1.7, 7.04, 47.35], [3.66, 1.2, 47.02], [1.7, 3.88, 45.54], [3.66, 9.11, 45.2], [3.66, 6.49, 45.03], [3.66, 2.33, 44.72], [1.7, 0.88, 43.69], [1.7, 9.42, 43.29], [1.7, 6.79, 43.22], [3.66, 3.63, 42.36], [3.66, 9.4, 41.68], [1.7, 2.34, 41.57], [3.66, 6.44, 39.81], [1.7, 1.09, 39.46], [1.7, 4.61, 39.46], [3.66, 10.52, 39.42], [1.7, 8.53, 39.08], [3.66, 6.42, 37.22], [1.7, 4.42, 36.86], [3.66, 10.33, 36.83], [3.66, 2.77, 36.82], [1.7, 8.5, 36.48], [3.63, 1.87, 34.54], [1.75, 4.89, 34.44], [1.67, 0.49, 33.91], [3.53, 8.1, 33.28], [3.73, 5.64, 33.06], [3.62, 3.13, 32.24], [1.66, 1.65, 31.45], [1.59, 8.49, 31.27], [1.49, 5.83, 31.03], [3.62, 11.02, 31.06]], "largest_force_eV_per_A": 0.046}, "notes_on_the_results": {"known_limit": "Our DFT code often warns that a k-mesh, which is shifted off Γ, lacks the crystal's symmetry. For 107 bulk crystals with that warning, the HSE06 gaps were within 0.1 eV of VASP's. Its effect on the slabs is untested. Bi₂In₄S₉'s gap here, which adds spin–orbit shifts from r²SCAN in VASP to HSE06's edges at a set of k-points, is probably wider than HSE06's own. ", "warnings": ["In r²SCAN's narrower gaps the two crystals' bands overlap, so charge that passes between them may make the offsets too small.", "The joined cell has rearranged, moving an atom of F in HgF₂ by 2.2 Å, and another search could end elsewhere.", "The crystals have begun to react or mix, and the values include that. These atoms have lost at least half of their shortest bonds to their own crystal, and are bonded to the other: 1 F of HgF₂ (from Hg to Bi)."]}, "run_times": ["structure search with the learned potential PET-MAD and D3 (132 atoms): 526 s on 16 vCPUs (AMD EPYC).", "r²SCAN+rVV10 potentials and edges of a bulk crystal in our DFT code, 2 runs (3 to 30 atoms): 5 to 28 s each on 16 vCPUs (AMD EPYC).", "HSE06 band edges of a bulk crystal in our DFT code (3 atoms): 7 s on 16 vCPUs (AMD EPYC).", "HSE06 band edges of a bulk crystal in our DFT code (30 atoms): 12 s on 60 vCPUs (AMD EPYC).", "r²SCAN+rVV10 relaxation of a slab in our DFT code, 7 runs (60 to 132 atoms): 92 to 619 s each on 16 vCPUs (AMD EPYC, Intel Xeon).", "r²SCAN+rVV10 single point of a slab in our DFT code, 7 runs (60 to 132 atoms): 55 to 459 s each on 16 vCPUs (Intel Xeon)."]}